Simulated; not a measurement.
{"property": "nucleation of a metal on a surface: a small cluster, flat against heaped", "metal": "Mo", "atoms": 4, "substrate": "bare IrO₂(110)", "series": ["Mo clusters on bare IrO₂(110), by the number of atoms", "Clusters of 4 atoms on bare IrO₂(110), by the metal", "Clusters of 4 Mo atoms, by the substrate"], "slab": "The slab was cut from the bulk crystal, with 3 trilayers. The lowest is held at the bulk's places. Its cell has 108 atoms. This thin slab shears by about 0.2 Å across its rows, which a thick one may not.", "method": "Plane-wave PAW DFT, with a dipole correction, a 3×3 k-mesh and 0.15 eV of Gaussian smearing, from which the energies are extrapolated to none. r²SCAN+rVV10 (cutoff 570 eV) chose the structures. RPBE (510 eV) and PBEsol (510 eV) relaxed those again wherever they give a value, with no wider search. All are on r²SCAN+rVV10's lattice. In the DFT code each final energy had a search for lower electronic states with collinear spins, which doesn't try every magnetic order. There is no spin–orbit, zero-point or thermal term, and no vibrations were calculated. The free atom is in each method's lowest state, which needn't be the real atom's.", "search": "The learned potentials PET-MAD-S v1.6.0 and PET-OMat-S v1.0.0 (with D3) and a third one relaxed 470 random, grown and altered starts, and any that split or came within 4.3 Å of its periodic image was dropped. r²SCAN+rVV10 at 450 eV on a 2×2 k-mesh shifted off Γ began to relax 20 of their low structures, and went on with 7, of which 3 had the full settings. A potential also chose some of the relaxations' steps, but every structure here ends on DFT's own forces (at most 0.06 eV/Å, or 0.08 in the other relaxed methods).", "definitions": "A cluster is heaped if an atom sits on top of others, or stands over 1.2 Å above one and clearly further from the slab, so an upright one counts. Any other is called flat, and can be tilted, puckered or even three-dimensional. Either may be a saddle. One under which a bond of the slab has parted counts apart, as reacted. Reactions, alloying and defects weren't searched for. But for their difference, the energies are of the lower of flat and heaped, and a positive binding is a gain.", "known_errors": "This method missed our own marks against measurements. In r²SCAN+rVV10, dimers' binding on metals had a median error of 47% (0.09 eV; always guessing the measured median gives 34%), too strong in 6 of 14, with the right sign in 10 of 11 changes over 0.1 eV. Lone atoms' binding, nearly all on metals, had a median error of 26% (0.53 eV; always guessing the measured median gives 15%), too strong in 21 of 26, with the right sign in 48 of 62 changes over 0.1 eV. Whether the flat cluster of six is the lower gave the observed wetting in 50 of 59 pairs, and wrongly said 'wets' in 9 and 'does not wet' in 0, while guessing that metals alone are wetted gets 50. No nitride, silica or passivated face was among these. A search of twice the effort from another seed, on 25 random pairs of this sort, ended over 0.1 eV lower for 8 of 129 structures and as much higher for 1 (by at most 1.2 eV, or 11% of that one's binding against free atoms). It found 6 forms that the first hadn't, and missed 3. With a denser mesh (and a metal one layer thicker) or a wider sheet, the binding per atom of 12 clusters of four against free atoms moved by at most 0.09 eV (2%). Heaped less flat moved by at most 0.11 eV (10% of its mean size), but for one case whose new search missed the lowest heap, by 2.0 eV.", "doubts": ["Some of these results are doubtful; see the notes after them."], "energies_eV": {"heaped less flat, for the whole cluster (positive if flat is lower)": {"r²SCAN+rVV10": 0.7, "RPBE": 0.4, "PBEsol": 0.51}, "binding per atom, against lone adatoms": {"r²SCAN+rVV10": 0.32, "RPBE": 0.52, "PBEsol": 0.61}, "binding of the last atom, against a lone adatom": {"r²SCAN+rVV10": 0.27, "RPBE": 0.81, "PBEsol": 0.8}, "energy per atom over the bulk metal": {"r²SCAN+rVV10": 0.59, "RPBE": 0.81, "PBEsol": 0.86}, "binding per atom, against free atoms": {"r²SCAN+rVV10": 5.4, "RPBE": 4.84, "PBEsol": 6.26}, "binding against two clusters, of 2 and 2 atoms": {"r²SCAN+rVV10": -0.2, "RPBE": 0.2, "PBEsol": -0.11}}, "agreement_on_the_sign": {"heaped less flat, for the whole cluster (positive if flat is lower)": "all 3 methods agree", "binding per atom, against lone adatoms": "all 3 methods agree"}, "reacted_over_the_lowest_intact_in_r²SCAN+rVV10_eV": -0.8, "structures_in_r²SCAN+rVV10": {"surface_cell_ang": [[11.4, 0.0], [-4.37, 10.52]], "flat": {"shape": "planar", "raised_atoms": 0, "distances_between_neighbours_ang": [2.21, 2.54, 2.55, 2.61, 2.91], "each_atom's_nearest_in_the_slab_ang": ["O 2.01", "O 2.00, O 2.02", "O 2.04", "O 2.00, O 2.16"], "heights_over_the_clean_slab's_highest_atom_but_H_ang": [1.11, 0.72, 1.11, 0.87], "largest_move_of_a_slab_atom_but_H_ang": 0.68, "bader_charge_e": 3.25, "atoms'_Hirshfeld_moments_muB": [0.2, -0.2, -0.6, 1.2], "moment_of_the_cell_muB": 1.9, "work_function_eV": 4.35, "binding_within_the_cluster_lifted_off_and_frozen_eV": 6.76, "binding_of_that_frozen_cluster_to_the_slab_eV": 14.83, "distance_to_its_periodic_image_ang": 7.4, "atoms_from_its_middle_ang": ["Mo 1.25 0.62 0.16", "Mo -1.39 -0.54 -0.23", "Mo -0.58 1.85 0.16", "Mo 0.73 -1.93 -0.08"], "nearest_slab_atoms_ang": ["O -3.15 -1.33 -0.75", "O -0.64 -3.19 -0.81", "O 2.60 1.74 -0.82", "O -0.97 -0.76 -2.19", "O 0.01 3.52 -0.85", "O 1.66 -2.54 -1.93", "Ir 1.06 -0.60 -2.19", "Ir -1.58 1.14 -2.18", "Ir -2.06 -2.46 -2.14", "O 0.39 1.24 -2.55", "Ir 0.58 -4.23 -2.12", "O -2.28 3.01 -2.15", "O 3.06 -0.54 -2.18", "Ir 1.46 2.85 -2.15", "O -3.59 1.01 -2.01"]}, "heaped": {"shape": "three-dimensional", "raised_atoms": 1, "distances_between_neighbours_ang": [2.28, 2.49, 2.53, 2.57, 2.94, 3.13], "each_atom's_nearest_in_the_slab_ang": ["O 1.95, O 2.04", "O 2.01", "O 3.80", "O 2.05, O 2.15, O 2.17"], "heights_over_the_clean_slab's_highest_atom_but_H_ang": [0.53, 0.93, 2.44, 0.57], "largest_move_of_a_slab_atom_but_H_ang": 0.49, "bader_charge_e": 3.29, "atoms'_Hirshfeld_moments_muB": [0.0, 0.2, -0.2, 0.9], "moment_of_the_cell_muB": 0.3, "work_function_eV": 4.24, "binding_within_the_cluster_lifted_off_and_frozen_eV": 6.01, "binding_of_that_frozen_cluster_to_the_slab_eV": 14.87, "distance_to_its_periodic_image_ang": 8.6, "atoms_from_its_middle_ang": ["Mo -1.51 -0.24 -0.59", "Mo 0.71 -1.48 -0.19", "Mo 0.05 0.09 1.33", "Mo 0.76 1.63 -0.54"], "nearest_slab_atoms_ang": ["O -3.17 -1.23 -0.88", "O -0.46 -2.95 -0.90", "O -0.74 -0.46 -2.46", "O 0.61 1.57 -2.59", "O 2.79 2.14 -1.02", "O 0.34 3.71 -0.99", "O 1.92 -2.23 -2.05", "Ir -1.40 1.46 -2.34", "Ir 1.27 -0.33 -2.31", "Ir -1.85 -2.16 -2.26", "Ir 1.74 3.23 -2.37", "O -3.40 1.30 -2.20", "Ir 0.84 -3.91 -2.22"]}, "reacted": {"shape": "a line", "distances_between_neighbours_ang": [2.29, 2.55, 3.17], "each_atom's_nearest_in_the_slab_ang": ["O 1.87, O 1.90, O 2.03", "O 1.97, O 2.12", "O 1.94", "O 1.93"], "heights_over_the_clean_slab's_highest_atom_but_H_ang": [0.49, 0.54, 0.87, 0.99], "slab_bonds_parted": {"Ir–O": 2}, "largest_move_of_a_slab_atom_but_H_ang": 2.77, "bader_charge_e": 4.55, "atoms'_Hirshfeld_moments_muB": [0.0, 0.9, 1.1, -0.6], "moment_of_the_cell_muB": -1.3, "work_function_eV": 4.53, "distance_to_its_periodic_image_ang": 6.3, "atoms_from_its_middle_ang": ["Mo 3.33 -2.31 -0.23", "Mo 1.16 -0.97 -0.18", "Mo -1.32 0.97 0.14", "Mo -3.17 2.31 0.27"], "nearest_slab_atoms_ang": ["O 2.42 -1.56 1.21", "O 3.33 -4.19 -0.52", "O -4.44 1.14 -0.57", "O -1.91 -0.75 -0.54", "O 3.10 -1.79 -2.18", "O 0.45 -0.05 -1.96", "Ir -2.81 3.55 -1.77", "Ir -0.21 1.86 -1.80", "Ir 2.48 0.13 -1.89", "Ir 5.10 -1.65 -1.83", "Ir 1.87 -3.43 -1.89", "Ir -0.59 -1.77 -1.84", "O -2.16 1.73 -2.33", "Ir -3.26 0.08 -1.90", "O -4.80 3.46 -1.95", "O 4.44 0.25 -1.72", "O 5.72 -3.56 -1.92", "O -0.83 3.74 -1.72", "O 1.80 1.99 -1.67"]}}, "lone_adatom": {"binding_against_the_free_atom_eV": {"r²SCAN+rVV10": 5.07, "RPBE": 4.32, "PBEsol": 5.65}, "in_r²SCAN+rVV10": {"each_atom's_nearest_in_the_slab_ang": ["O 1.94, O 2.09, O 2.09"], "heights_over_the_clean_slab's_highest_atom_but_H_ang": [0.41], "largest_move_of_a_slab_atom_but_H_ang": 0.51, "bader_charge_e": 1.54, "atoms'_Hirshfeld_moments_muB": [1.9], "moment_of_the_cell_muB": 1.9, "work_function_eV": 5.35}}, "free_atom's_unpaired_electrons": {"r²SCAN+rVV10": 6.0, "RPBE": 6.0, "PBEsol": 6.0}, "bulk_metal_cohesive_energy_eV": {"r²SCAN+rVV10": 5.99, "RPBE": 5.65, "PBEsol": 7.12}, "clean_slab_in_r²SCAN+rVV10": {"work_function_eV": 6.09}, "other_runs": "Those of the lone adatom, the clean slab and the other references are in this pair's record of two atoms, and each smaller cluster's in its own.", "notes_on_the_results": {"doubts": ["Under the lone adatom, a slab atom over 4.5 Å away moved by 0.5 Å, so its energy may include a change of the surface itself.", "Under the flat cluster of 3, a slab atom over 4.5 Å away moved by 0.5 Å, so its energy may include a change of the surface itself.", "Under the heaped cluster of 3, a slab atom over 4.5 Å away moved by 0.5 Å, so its energy may include a change of the surface itself.", "Under the flat cluster, a slab atom over 4.5 Å away moved by 0.5 Å, so its energy may include a change of the surface itself.", "Under the heaped cluster, a slab atom over 4.5 Å away moved by 0.5 Å, so its energy may include a change of the surface itself.", "With 1, 2, 3 and 4 Mo a reacted structure lies lower in r²SCAN+rVV10, so the intact ones that the energies use are only metastable.", "The program questioned the state or energy of the heaped cluster of 3 in r²SCAN+rVV10 (unconfirmed_state)."]}, "run_times": ["relaxations with a learned potential, and not DFT, 5 runs (112 atoms): 2 to 25 s each on one shared H100.", "search for a cluster's structures on the learned potential PET-MAD-S v1.6.0 (112 atoms): 1,315 s on 8 vCPUs (AMD EPYC).", "search for a cluster's structures on the learned potential PET-OMat-S v1.0.0 (112 atoms): 810 s on 8 vCPUs (AMD EPYC).", "r²SCAN+rVV10 points of a first look at a cluster, in the DFT code, 11 runs (112 atoms): 210 to 621 s each on 16 vCPUs (AMD EPYC, AMD EPYC 9755, Intel Xeon, Intel Xeon 6975P-C).", "r²SCAN+rVV10 points of a first look at a cluster (first steps chosen on PET-MAD-S v1.6.0, corrected to them), in the DFT code, 4 runs (112 atoms): 298 to 419 s each on 16 vCPUs (AMD EPYC, Intel Xeon, Intel Xeon 6975P-C).", "r²SCAN+rVV10 points of a first look at a cluster (first steps chosen on PET-OMat-S v1.0.0, corrected to them), in the DFT code, 5 runs (112 atoms): 333 to 722 s each on 16 vCPUs (AMD EPYC 9755, Intel Xeon, Intel Xeon 6975P-C).", "r²SCAN+rVV10 points that relax a cluster, in the DFT code, 4 runs (112 atoms): 480 to 1,518 s each on 16 vCPUs (AMD EPYC, AMD EPYC 9755, Intel Xeon, Intel Xeon 6975P-C).", "r²SCAN+rVV10 points that relax a cluster (first steps chosen on PET-OMat-S v1.0.0, corrected to them), in the DFT code, 2 runs (112 atoms): 2,119 to 2,172 s each on 16 vCPUs (Intel Xeon, Intel Xeon 6975P-C).", "r²SCAN+rVV10 points that relax a cluster, with the search for lower states, in the DFT code, 3 runs (112 atoms): 1,888 to 3,792 s each on 32 vCPUs (AMD EPYC, Intel Xeon).", "RPBE points that relax a cluster, with the search for lower states, in the DFT code, 2 runs (112 atoms): 966 to 2,023 s each on 32 vCPUs (AMD EPYC, Intel Xeon).", "PBEsol points that relax a cluster, with the search for lower states, in the DFT code, 2 runs (112 atoms): 800 to 958 s each on 32 vCPUs (AMD EPYC).", "r²SCAN+rVV10 single points of a cluster lifted off its slab, with the search for lower states, in the DFT code, 2 runs (4 atoms): 232 to 727 s each on 8 vCPUs (AMD EPYC, Intel Xeon)."]}